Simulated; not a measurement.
{"series": "The Σ13 (431)[-111] symmetric tilt boundary in diamond crystals", "what_changes": "the crystal", "about": "These values are gathered from the members' own records, and the series may have further members that aren't given here. A pair of members is compared in the methods that have both. The methods disagree on it if two put it in opposite orders, each by more than any stated margin, and it's otherwise too close to tell if one is within that margin. Signs are counted likewise. A percentage is null where the mean size is within the margin. Agreement between methods doesn't show that they're right.", "quantities": [{"quantity": "the boundary's energy, in J/m²", "methods_and_checks": [{"for": ["C"], "about": "DFT at 0 K in the DFT code, on the lowest form that a search with potentials found, but for any that was set aside. r²SCAN relaxed it, and HSE06 and PBEsol are single points, scaled to their own bulk volumes. The parted faces keep the boundary's repeat, or a small multiple of it, with no larger reconstruction, and may keep part of the boundary. A larger repeat or a further search may find a weaker cut. Our energies of semiconductors' boundaries have no lab check, as we found no usable measurement in Si or Ge."}, {"for": ["Ge"], "about": "DFT at 0 K in the DFT code, on the lowest form that a search with potentials found, but for any that was set aside. r²SCAN relaxed it, and HSE06 and PBEsol are single points, scaled to their own bulk volumes. The parted faces keep the boundary's repeat, with no larger reconstruction, and may keep part of the boundary. A larger repeat or a further search may find a weaker cut. Our energies of semiconductors' boundaries have no lab check, as we found no usable measurement in Si or Ge."}], "members": [{"member": "C", "r²SCAN": 3.504, "HSE06": 3.564, "PBEsol": 3.359}, {"member": "Ge", "r²SCAN": 0.51, "HSE06": 0.507, "PBEsol": 0.431}], "agreement": {"margin": 0.02, "all methods": {"on_each_member's_sign": {"agree": 2, "disagree": 0}, "on_each_pair's_order": {"agree": 1, "disagree": 0}}, "HSE06 against r²SCAN": {"on_each_member's_sign": {"agree": 2, "disagree": 0}, "on_each_pair's_order": {"agree": 1, "disagree": 0}, "mean_difference": 0.0285, "mean_absolute_difference_as_percent_of_the_mean_size": 1.6, "mean_absolute_difference_in_changes_between_members_as_percent_of_their_mean_size": 2.1}, "PBEsol against r²SCAN": {"on_each_member's_sign": {"agree": 2, "disagree": 0}, "on_each_pair's_order": {"agree": 1, "disagree": 0}, "mean_difference": -0.112, "mean_absolute_difference_as_percent_of_the_mean_size": 5.6, "mean_absolute_difference_in_changes_between_members_as_percent_of_their_mean_size": 2.2}}}, {"quantity": "the work of separation, in J/m²", "methods_and_checks": [{"for": ["C"], "about": "DFT at 0 K in the DFT code, on the lowest form that a search with potentials found, but for any that was set aside. r²SCAN relaxed it, and HSE06 and PBEsol are single points, scaled to their own bulk volumes. The parted faces keep the boundary's repeat, or a small multiple of it, with no larger reconstruction, and may keep part of the boundary. A larger repeat or a further search may find a weaker cut. Our energies of semiconductors' boundaries have no lab check, as we found no usable measurement in Si or Ge."}, {"for": ["Ge"], "about": "DFT at 0 K in the DFT code, on the lowest form that a search with potentials found, but for any that was set aside. r²SCAN relaxed it, and HSE06 and PBEsol are single points, scaled to their own bulk volumes. The parted faces keep the boundary's repeat, with no larger reconstruction, and may keep part of the boundary. A larger repeat or a further search may find a weaker cut. Our energies of semiconductors' boundaries have no lab check, as we found no usable measurement in Si or Ge."}], "members": [{"member": "C", "r²SCAN": 6.48, "HSE06": 7.2, "PBEsol": 7.17}, {"member": "Ge", "r²SCAN": 1.83, "HSE06": 1.79, "PBEsol": 1.68}], "agreement": {"margin": 0.04, "all methods": {"on_each_member's_sign": {"agree": 2, "disagree": 0}, "on_each_pair's_order": {"agree": 1, "disagree": 0}}, "HSE06 against r²SCAN": {"on_each_member's_sign": {"agree": 2, "disagree": 0}, "on_each_pair's_order": {"agree": 1, "disagree": 0}, "mean_difference": 0.34, "mean_absolute_difference_as_percent_of_the_mean_size": 9.1, "mean_absolute_difference_in_changes_between_members_as_percent_of_their_mean_size": 16.3}, "PBEsol against r²SCAN": {"on_each_member's_sign": {"agree": 2, "disagree": 0}, "on_each_pair's_order": {"agree": 1, "disagree": 0}, "mean_difference": 0.27, "mean_absolute_difference_as_percent_of_the_mean_size": 10.1, "mean_absolute_difference_in_changes_between_members_as_percent_of_their_mean_size": 18.1}}}, {"quantity": "the excess volume, in Å³/Å²", "methods_and_checks": [{"for": ["C"], "about": "DFT at 0 K in the DFT code, on the lowest form that a search with potentials found, but for any that was set aside. r²SCAN relaxed it, and HSE06 and PBEsol are single points, scaled to their own bulk volumes. The parted faces keep the boundary's repeat, or a small multiple of it, with no larger reconstruction, and may keep part of the boundary. A larger repeat or a further search may find a weaker cut. Our energies of semiconductors' boundaries have no lab check, as we found no usable measurement in Si or Ge."}, {"for": ["Ge"], "about": "DFT at 0 K in the DFT code, on the lowest form that a search with potentials found, but for any that was set aside. r²SCAN relaxed it, and HSE06 and PBEsol are single points, scaled to their own bulk volumes. The parted faces keep the boundary's repeat, with no larger reconstruction, and may keep part of the boundary. A larger repeat or a further search may find a weaker cut. Our energies of semiconductors' boundaries have no lab check, as we found no usable measurement in Si or Ge."}], "members": [{"member": "C", "r²SCAN": 0.08}, {"member": "Ge", "r²SCAN": 0.07}]}]}